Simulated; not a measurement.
{"reaction": "TaH2(CH3O)3 + BH3 → TaH3(CH3O)2 + BH2OCH3", "what": "Exchange of ligands in the gas: CH3O on Ta changes places with H on the B of BH3.", "about": "One reaction of two uncharged molecules in the gas. The first is a precursor for atomic layer or chemical vapour deposition, a fragment of one or the product of its earlier exchanges, and the other a co-reactant, etchant, by-product or radical that it may meet. Such reactions run where doses overlap, and are only analogues of those on a surface. The reaction was listed by rule, so the same pair may react faster in another way, and its molecules may never have been made. Each is taken as a monomer, though some, such as BH3 and many of Al's, dimerise. Formulas show which atoms are joined, and no multiple bonds.", "method": {"program": "PySCF 2.15.1, in Gaussian basis sets with density fitting. Elements beyond Kr have scalar-relativistic core potentials, and lighter ones no relativity.", "search": "The learned potential OrbMol-v2 searched each molecule's shapes, conformers and spins. It sought the path from random guesses with the bonds half made, and by drawing the free molecules together, and followed each saddle down on both sides. Isomers of one complex are taken to interconvert freely.", "structures": "The lowest few forms of each molecule and the lowest path's saddles were relaxed in ωB97X-D3(BJ), in def2-TZVP with def2-SVP on C and H. So were that path's intermediates, and the reactants' complex and the deepest one where the potential binds them by over 34 kJ/mol, in one whole spin. That functional also gave the harmonic vibrations (by finite differences), the dipoles, the Mayer bond orders and the Hirshfeld charges, whose free atoms are spherical, spin-restricted Hartree–Fock ones.", "energies": "Single points on those structures in def2-TZVPD, with no counterpoise correction. ωB97M-V is the main method, and each molecule has the spin that is lowest in it. Open shells are unrestricted, and so is a singlet saddle, pair's complex or molecule with a partly filled d shell, where ωB97X-D3(BJ) finds that lower. Those states were tested for stability only in that functional, from which the others start. The d⁰ molecules of Cr, Ru and Os were tested too, unless a doubt says otherwise, but are taken as open shells only where all four functionals prefer that by 8 kJ/mol or more, since exact exchange favours it. Other singlet molecules are restricted and untested. r²SCAN has no exact exchange, and usually puts barriers too low. Spin–orbit coupling is left out, but for the levels of free O, OH and halogen atoms, which are from separate first-order PBE0 runs in our DFT code.", "CCSD(T)": "On restricted Hartree–Fock orbitals with a frozen core, in def2-TZVPP, plus MP2's change on going to def2-QZVPP. It isn't extrapolated to a complete basis. Transition metals' outer s and p shells, and the d shells of Ga to Br and In to I, are correlated in these valence bases with no counterpoise correction, which overbinds their saddles and complexes (by up to 26 kJ/mol, or 39%, in a few tests in MP2).", "thermal_terms": "Ideal gases at 1 bar, of rigid rotors with unscaled harmonic vibrations, each in one conformer. The entropy of modes under about 100 cm⁻¹ is damped by Grimme's formula. All the methods share these terms.", "rates": "Transition-state theory from the free reactants over each saddle, with Eckart's tunnelling. That is in series with their meeting, as hard spheres 5 Å across, and with the products' parting, by detailed balance with such a meeting (or for a single product, with its falling apart at kT/h). They're forward rates, in the limit of high pressure, with any complex in a steady state. An error of 10 kJ/mol changes one eightfold at 300 °C. The shared entropies' error can be tenfold too, and isn't in the spread."}, "known_errors": ["Against measurements on small molecules, ωB97M-V missed three of our five marks. Its reaction enthalpies are off by 7 kJ/mol on average (8%) in 27 cases with no transition metal, which passed, and by 20 (24%) in 14 with one, which missed. Its 16 rates of abstraction are off threefold on average, which passed. Its 12 other rates are off twentyfold, and their changes between like cases by 106%, which missed. The worst are its only two of transition metals: Ti(NMe2)4 with NH3 is ten million times too slow, for no known reason, and Fe(CO)4 with H2, which changes spin, 20,000 times too fast. Its 20 activation energies are off by 7 kJ/mol (42%), which missed. In that order CCSD(T), which lacks that Ti case, is off by 6%, 16%, elevenfold, eightfold and 21%. Four more cases have no calculated rate. Nearly all the rates are of silanes and germanes, and none is of Mo, W, Ru, Rh or Ir, nor of an exchange between centres, a silylation, an addition to an oxo or a transfer of O.", "In 47 random cases with a rate, most of them small, a separate search from other random starts gave one over ten times higher in 1 (2%), by 300,000 times, and over ten times lower in 2.", "DFT refines only the potential's lowest saddle for a stage, unless that fails. "], "molecules": {"TaH2(CH3O)3": {"spin": "singlet", "reacting_bonds": ["Ta–O 1.88 Å, order 1.15"], "charges_e": ["Ta +0.70"], "dipole_D": 1.47, "symmetry_number": 1}, "BH3": {"spin": "singlet", "reacting_bonds": ["B–H 1.20 Å, order 0.98"], "charges_e": ["B +0.18"], "dipole_D": 0.0, "symmetry_number": 6}, "TaH3(CH3O)2": {"spin": "singlet", "reacting_bonds": ["Ta–H 1.77 Å, order 0.97"], "charges_e": ["Ta +0.59"], "dipole_D": 4.56, "symmetry_number": 2}, "BH2OCH3": {"spin": "singlet", "reacting_bonds": ["B–O 1.34 Å, order 1.38"], "charges_e": ["B +0.19"], "dipole_D": 1.76, "symmetry_number": 1}}, "reaction_enthalpy_at_298_K_kJ_mol": {"ωB97M-V": -16.7, "PW6B95-D3(BJ)": -14.4, "PBE0-D3(BJ)": -15.0, "r²SCAN-D4": -1.4, "CCSD(T)": -10.2, "range": "15.3 kJ/mol, 133% of their mean size", "signs": "too near zero to tell"}, "of_which_zero_point_kJ_mol": 4.7, "reaction_entropy_at_298_K_J_mol_K": 20.7, "ωB97M-V_reaction_free_energy_at_1_bar_kJ_mol": {"100 °C": -24.5, "200 °C": -26.7, "300 °C": -28.7, "400 °C": -30.8}, "paths": [{"whole_spin": "singlet", "tries": 88, "path": "The lowest found. A lower one may exist.", "stages": [{"no_barrier": "On the potential the free reactants can fall together into the products' complex with no barrier. ωB97X-D3(BJ) single points at 20 places on that approach, from +12 to -142 kJ/mol over those molecules in their lowest spins, show none over 4 kJ/mol, though one between two of them wouldn't show, and that functional and basis tend to bind more than ωB97M-V does."}], "lowest_complexes_found": [{"what": "the reactants' complex", "enthalpy_over_the_free_reactants_at_298_K_kJ_mol": {"ωB97M-V": -171.2, "PW6B95-D3(BJ)": -183.2, "PBE0-D3(BJ)": -185.8, "r²SCAN-D4": -186.4, "range": "15.2 kJ/mol, 8% of their mean size", "signs": "agree"}, "entropy_at_298_K_J_mol_K": -160.6, "parting": ["Ta–O 1.89 Å, order 1.15", "B–H 1.29 Å, order 0.54"], "forming": ["Ta–H 1.97 Å, order 0.38", "B–O 2.95 Å, order 0.00"], "other_bonds_between_the_two": ["Ta–B 2.50 Å, order 0.38", "H–B 1.26 Å, order 0.62"], "charge_on_the_first_reactants_atoms_e": 0.28}]}], "rates": {"no_saddle": "The methods enter only by the reaction's free energy, so their agreement says nothing of the rate's error.", "°C": [100, 200, 300, 400], "log10_rate_constant_cm3_per_molecule_and_s": {"ωB97M-V": [-9.2, -9.2, -9.1, -9.1], "PW6B95-D3(BJ)": [-9.2, -9.2, -9.1, -9.1], "PBE0-D3(BJ)": [-9.2, -9.2, -9.1, -9.1], "r²SCAN-D4": [-9.3, -9.2, -9.2, -9.1], "CCSD(T)": [-9.2, -9.2, -9.1, -9.1], "range": [0.1, 0.0, 0.1, 0.0]}, "ωB97M-V_log10_chance_per_collision": [0.0, 0.0, 0.0, 0.0], "ωB97M-V_limited_at_300_°C_by": "the reactants' meeting, so this is only a ceiling, and the need to line up can make the real rate far lower"}, "doubts": ["Some of these results are doubtful; see the notes after them."], "notes_on_the_results": {"doubts": ["At 100 °C and 1 bar a complex's free energy in ωB97M-V is 87 kJ/mol under both the free reactants' and the products'. So once collisions have cooled it the pair can be held there, and the products may come far more slowly than this rate, which counts only free reactants."]}, "run_times": ["search over shapes, conformers and spins, with the learned potential OrbMol-v2, 4 runs (4 to 18 atoms): 12 to 61 s each on 4 vCPUs (AMD EPYC, Intel Xeon).", "ωB97X-D3(BJ) relaxations and vibrations, and single points in four functionals, in PySCF, 4 runs (14 to 18 atoms): 307 to 1,922 s each on 8 vCPUs (AMD EPYC, Intel Xeon).", "search for forms with the ligands in other places, with the learned potential OrbMol-v2, 2 runs (14 to 18 atoms): 40 to 74 s each on 4 vCPUs (AMD EPYC).", "ωB97X-D3(BJ) relaxations and vibrations, and single points in four functionals, in PySCF, 2 runs (4 to 8 atoms): 14 to 82 s each on 4 vCPUs (AMD EPYC).", "search for a reaction's path, with the learned potential OrbMol-v2 (22 atoms): 343 s on 16 vCPUs (Intel Xeon).", "ωB97X-D3(BJ) single points along a path, in PySCF (22 atoms): 274 s on 8 vCPUs (AMD EPYC).", "ωB97X-D3(BJ) relaxation of a complex, its vibrations, and single points in four functionals, in PySCF (22 atoms): 2,080 s on 8 vCPUs (AMD EPYC).", "CCSD(T) in a triple-zeta basis, and MP2 in that and a quadruple-zeta one, in PySCF (18 atoms): 2,556 s on 32 vCPUs (AMD EPYC).", "CCSD(T) in a triple-zeta basis, and MP2 in that and a quadruple-zeta one, in PySCF, 2 runs (4 to 8 atoms): 5 to 63 s each on 4 vCPUs (AMD EPYC).", "CCSD(T) in a triple-zeta basis, and MP2 in that and a quadruple-zeta one, in PySCF (14 atoms): 918 s on 16 vCPUs (AMD EPYC)."]}